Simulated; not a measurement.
{"capacitor": "A film of tetragonal (P4₂/nmc) Hf₀.₅Zr₀.₅O₂ (100), 8 cation planes thick, at the polar bulk's lattice, between Ir(110) electrodes", "model": "It's a periodic stack at 0 K, which starts as one domain with abrupt, coherent interfaces, though the search may move their outermost anions. One slab of the electrode joins the film's top to the next image's bottom, which shorts the capacitor. The cell's area is 79.2 Å², each plane has 6 of the film's cations, and the electrodes are strained onto it. The alloy is one ordered arrangement, with the same composition in every layer, so its gap can differ from a random alloy's. Below, the bulk is a crystal that is held at the film's lattice in the plane, and relaxed across it. Unless a change is named, the film starts stoichiometric, with each face ending in half of a plane of O, one for each outermost cation. The face's indices are those of the fluorite's cube, and the fourfold axis lies in the plane, along the polar bulk's long axis. Polarisation is counted from the cubic fluorite's, with every O kept between its two planes of cations.", "method": "Plane-wave PAW DFT in VASP 6.6.1 at 520 eV, with 2 irreducible k-points, Gaussian smearing of 0.15 eV and no spin. For each face the learned potential PET-MAD proposed structures, from a basin-hopping search of the registry and the outermost atoms' places, at one orientation of the electrode. Where it found several low ones, they were ranked by three DFT steps each, in a film of 6 cation planes whose middle was held as in the bulk. The whole stack's atoms and its third cell vector were then relaxed in r²SCAN+rVV10, with PET-MAD proposing the steps. Every other method is a single point on that structure. A barrier is the distance from the Fermi level to the film's band edge, extrapolated to its outermost cations along the straight line of the electrostatic potential at its middle's atoms, whose slope is the field. In a polar (001) fluorite that line is fitted with a tail from each face, which falls to 31% a plane, so its field is the one that the middle would have without the faces' distortions. r²SCAN+rVV10's edges are those of a crystal that repeats the film's middle, on a Γ-centred mesh and without spin–orbit coupling. Each other method's edges are those, moved by its difference from r²SCAN+rVV10 in the bulk. r²SCAN+rVV10, PBEsol, LDA and RPBE, whose gaps are too small, are each self-consistent in the whole stack, as is TASK, whose gap is wider. The values with HSE06's edges keep r²SCAN+rVV10's potential and Fermi level in the stack. The polarisation is the Berry phase of the crystal that repeats the middle, and the displacement field adds the electrons' response to the film's field, by PBEsol's optical permittivity. A layer's offset is null where it lacks a fifth or more of the bulk's anions. A contact is a pair within 1.2 times the sum of its covalent radii, and isn't a bond where anions lie between two metals.", "known_errors": "These ideal interfaces miss our marks against measured ones, which are rough, oxidised and full of defects. Our 52 barriers with HSE06's edges are a mean of 0.6 eV (28%) off, counting three that we couldn't calculate as wholly wrong, and their changes between electrodes 0.47 eV (94%), with 71% of signs right. In GaN the Fermi level always came out too near the valence band, by up to 1.2 eV. In our own tests, HSE06 in the whole stack differed from its edges alone by a mean of 0.15 eV, and by up to 0.7 (25%). An electrode twice as thick moved two stacks' barriers by up to 0.07 eV (3%), and Quantum ESPRESSO matched VASP's PBEsol barriers to a mean of 0.01 eV (under 1%). These energies have no measured values to be checked against. Faces of nearly the same energy can have very different barriers, and the search can miss a lower one. Between HfO₂, Hf₀.₅Zr₀.₅O₂ and ZrO₂ on one electrode, beyond the usual shift between those films, 30% of the barriers differed by over 0.25 eV (14% of their mean), and the worst by 2.5 eV, which can reverse the change on switching. So such a difference may come from the face that was found, and not from the film or electrode.", "numerical_checks": "The relaxation took 11 DFT points, and left a largest force of 0.012 eV/Å. A single point with spin ended with no moment over 0.05 µB. A finer k-mesh moves PBEsol's barriers by up to 0.006 eV (0.1% of its gap), and the voltage across the film from 0.007 to 0.008 V.", "the_film's_bulk": {"lattice": "held at the film's in the plane", "atoms_in_its_cell": 12, "that_cell's_r²SCAN+rVV10_edges_A": [5.245, 5.035, 5.057], "angles_deg": [90.0, 90.0, 90.0], "gaps_eV": {"r²SCAN+rVV10": 4.86, "PBEsol": 4.27, "LDA": 4.22, "RPBE": 4.38, "TASK": 5.58, "HSE06": 6.0}, "the_polar_phase's_r²SCAN+rVV10_polarisation_across_the_film_uC_per_cm2": 54.7, "its_PBEsol_optical_permittivity": 5.22}, "the_electrodes": {"crystal": "fcc Ir", "face": "Ir(110)", "r²SCAN+rVV10_bulk_a_b_c_A": [3.847, 3.847, 3.847], "principal_strains_to_fit_the_film_percent": [-1.8, -3.6], "atomic_planes": 7, "atoms_in_its_first_plane": {"Ir": 8}}, "against_the_polar_film": {"about": "Both capacitors have the same atoms and the polar bulk's lattice in the plane, and each has its own lowest interfaces.", "this_film": "It stays tetragonal.", "the_polar_film": "It stays polar, with 106% of the bulk's polarisation across its middle.", "energy_over_the_polar_capacitor_meV_per_formula_unit": {"r²SCAN+rVV10": 58.0, "PBEsol": 51.0, "LDA": 55.0, "RPBE": 31.0, "the_methods_agree_in_sign": "yes", "PBEsol_on_a_finer_k-mesh": 50.0}, "the_same_for_the_bulk_crystals_in_that_plane_meV_per_formula_unit": {"r²SCAN+rVV10": 63.0, "PBEsol": 60.0, "LDA": 57.0, "RPBE": 64.0}, "what_the_two_interfaces_and_the_field_add_to_that_difference_J_per_m2": {"r²SCAN+rVV10": -0.05, "PBEsol": -0.09, "LDA": -0.02, "RPBE": -0.31}}, "the_film": {"outcome": "It stays tetragonal.", "between_the_outermost_cation_planes_A": 17.71, "barriers_at_the_bottom_and_top_eV": {"HSE06's edges on r²SCAN+rVV10's line-up": {"for_electrons": [2.43, 2.44], "for_holes": [3.56, 3.55]}, "r²SCAN+rVV10": {"for_electrons": [1.99, 2.0], "for_holes": [2.86, 2.85]}, "PBEsol": {"for_electrons": [1.69, 1.7], "for_holes": [2.56, 2.56]}, "LDA": {"for_electrons": [1.64, 1.64], "for_holes": [2.57, 2.56]}, "RPBE": {"for_electrons": [1.75, 1.76], "for_holes": [2.61, 2.61]}, "TASK": {"for_electrons": [2.35, 2.35], "for_holes": [3.22, 3.21]}, "PBEsol_on_a_finer_k-mesh": {"for_electrons": [1.7, 1.71], "for_holes": [2.56, 2.55]}}, "upward_field_in_the_film_MV_per_cm": {"r²SCAN+rVV10": 0.0, "PBEsol": 0.0, "LDA": 0.0, "RPBE": 0.0, "TASK": 0.1}, "r²SCAN+rVV10_in_the_middle": {"upward_polarisation_of_its_structure_at_no_field_uC_per_cm2": 0.0, "upward_displacement_field_uC_per_cm2": 0.0, "strain_across_the_film_percent": 0.2}, "r²SCAN+rVV10_cation_planes_from_the_bottom": {"height_A": [0.0, 2.47, 5.05, 7.59, 10.11, 12.65, 15.24, 17.71], "cations'_offset_above_their_layer's_anions_A": [null, -0.03, 0.01, 0.01, -0.01, -0.01, 0.03, null], "that_offset_in_the_bulk_A": [0.0, 0.0, 0.0, 0.0, 0.0, 0.0, 0.0, 0.0], "states_at_the_Fermi_level_per_eV_and_cation": [0.069, 0.0031, 0.00024, 1.9e-05, 2e-05, 0.00024, 0.0031, 0.068], "cations'_mean_Bader_charge_e": [2.52, 2.67, 2.67, 2.67, 2.67, 2.67, 2.67, 2.52]}, "r²SCAN+rVV10_interfaces": {"bottom": {"outermost_cations_to_the_electrode's_first_plane_A": 2.72, "that_plane's_buckling_A": 0.33, "outermost_non-metals'_heights_beyond_those_cations_A": {"O": [0.86, 0.88, 0.95, 0.97, 0.98, 1.02]}, "contacts_from_the_film_to_the_electrode": [{"pair": "O–Ir", "per_nm2": 7.6, "shortest_and_mean_A": [2.0, 2.03]}, {"pair": "Zr–Ir", "per_nm2": 8.8, "shortest_and_mean_A": [2.72, 3.22]}, {"pair": "Hf–Ir", "per_nm2": 7.6, "shortest_and_mean_A": [2.88, 3.2]}], "the_film_is_reconstructed_here": "Its atoms under the outermost cations lie up to 0.6 Å from the bulk's sites.", "Bader_charge_of_the_electrode's_nearer_half_e_per_nm2": -0.02, "outermost_non-metals'_mean_Bader_charges_e": {"O": -1.18}, "search": "PET-MAD relaxed 192 structures, and DFT tried 4. In J/m² over the chosen one they had 0.00, 0.07, 0.15, 0.18 in r²SCAN+rVV10, roughly, and 0.00, 0.07, 0.13, 0.13 on PET-MAD."}, "top": {"outermost_cations_to_the_electrode's_first_plane_A": 2.72, "that_plane's_buckling_A": 0.32, "outermost_non-metals'_heights_beyond_those_cations_A": {"O": [0.86, 0.87, 0.95, 0.98, 0.98, 0.99]}, "contacts_from_the_film_to_the_electrode": [{"pair": "O–Ir", "per_nm2": 7.6, "shortest_and_mean_A": [2.0, 2.03]}, {"pair": "Zr–Ir", "per_nm2": 7.6, "shortest_and_mean_A": [2.75, 3.13]}, {"pair": "Hf–Ir", "per_nm2": 7.6, "shortest_and_mean_A": [2.86, 3.19]}], "the_film_is_reconstructed_here": "Its atoms under the outermost cations lie up to 0.6 Å from the bulk's sites.", "Bader_charge_of_the_electrode's_nearer_half_e_per_nm2": -0.03, "outermost_non-metals'_mean_Bader_charges_e": {"O": -1.18}, "search": "PET-MAD relaxed 192 structures, and DFT tried 4. In J/m² over the chosen one they had 0.00, 0.07, 0.15, 0.12 in r²SCAN+rVV10, roughly, and 0.00, 0.07, 0.12, 0.13 on PET-MAD."}}, "r²SCAN+rVV10_structure": {"formula": "O96Hf24Zr24Ir56", "cell_A": [[5.245, 0.0, 0.0], [0.005, 15.105, 0.0], [0.388, -4.978, 31.356]], "only_these_atoms_are_printed": "those from 0.7 Å inside the outermost cations' planes to 3.7 Å outside", "atoms_x_y_z_A": "Ir 3.61 8.73 -2.84; Ir 0.99 8.72 -2.84; Ir 1.02 4.99 -2.78; Ir 3.65 12.48 -2.77; Ir 1.01 12.45 -2.74; Ir 3.64 5.00 -2.72; Ir 3.62 1.20 -2.54; Ir 0.99 1.14 -2.51; O 0.88 11.37 -1.02; O 3.85 13.38 -0.98; O 1.20 4.15 -0.97; O 3.55 6.07 -0.95; O 3.62 9.22 -0.88; O 0.99 8.32 -0.86; Zr 1.91 2.32 -0.24; Hf 4.59 0.01 -0.11; Zr 2.30 12.48 -0.01; Hf 4.97 5.04 0.08; Zr 2.74 7.66 0.13; Hf 0.06 9.86 0.15; Hf 4.97 12.44 17.53; Zr 2.29 10.24 17.60; Hf 0.07 7.60 17.67; Zr 2.72 15.04 17.69; Hf 0.44 2.57 17.82; Zr 3.08 4.90 17.94; O 4.04 10.92 18.57; O 1.40 11.82 18.58; O 1.17 0.83 18.66; O 4.15 13.95 18.69; O 1.48 8.66 18.69; O 3.80 6.71 18.70; Ir 4.02 3.71 20.23; Ir 1.38 3.77 20.24; Ir 1.38 7.58 20.44; Ir 4.01 15.03 20.44; Ir 1.38 15.05 20.47; Ir 4.00 7.56 20.49; Ir 1.41 11.31 20.54; Ir 4.03 11.29 20.54"}}, "run_times": ["r²SCAN+rVV10 relaxation of the film's bulk crystal in VASP, 2 runs (12 atoms): 623 to 974 s each on 32 vCPUs (AMD EPYC).", "r²SCAN+rVV10, PBEsol, LDA, RPBE, TASK band edges of the film's bulk crystal in VASP, 2 runs (12 atoms): 110 to 172 s each on 32 vCPUs (AMD EPYC).", "HSE06 band edges of the film's bulk crystal in VASP, 2 runs (12 atoms): 2,856 to 3,103 s each on 32 vCPUs (AMD EPYC).", "r²SCAN+rVV10 Berry phases and PBEsol optical permittivity of the film's bulk crystal in VASP (12 atoms): 1,084 s on 32 vCPUs (AMD EPYC).", "r²SCAN+rVV10 relaxation of an electrode's bulk crystal in VASP (4 atoms): 359 s on 16 vCPUs (AMD EPYC).", "search for an interface's structure with the learned potential PET-MAD, 4 runs (128 atoms): 620 to 1,161 s each on 32 vCPUs (AMD EPYC, Intel Xeon).", "first relaxation of a capacitor with the learned potential PET-MAD, 16 runs (164 to 200 atoms): 18 to 33 s each on 8 vCPUs (AMD EPYC, Intel Xeon).", "r²SCAN+rVV10 relaxation of a capacitor in VASP, with steps from PET-MAD, 17 runs (164 to 200 atoms): 1,592 to 5,607 s each on 32 vCPUs (AMD EPYC, Intel Xeon).", "r²SCAN+rVV10 single point of a capacitor in VASP, with Bader charges by critic2, 2 runs (200 atoms): 1,913 to 2,499 s each on 32 vCPUs (AMD EPYC, Intel Xeon).", "PBEsol, LDA, RPBE single points of a capacitor in VASP, 2 runs (200 atoms): 1,904 to 1,927 s each on 32 vCPUs (AMD EPYC, Intel Xeon).", "PBEsol single point of a capacitor in VASP, 2 runs (200 atoms): 1,887 to 2,077 s each on 32 vCPUs (AMD EPYC).", "r²SCAN+rVV10 single point of a capacitor with spin in VASP, 2 runs (200 atoms): 3,495 to 5,313 s each on 32 vCPUs (AMD EPYC).", "TASK single point of a capacitor in VASP, 2 runs (200 atoms): 2,028 to 2,115 s each on 32 vCPUs (AMD EPYC).", "r²SCAN+rVV10 band edges and Berry phase of a crystal that repeats the film's middle in VASP, 2 runs (12 atoms): 64 to 93 s each on 32 vCPUs (AMD EPYC, Intel Xeon)."]}